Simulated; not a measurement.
{"reaction": "OsO4 + NH3 → OsO3(NH2)(OH)", "what": "Addition in the gas: the H–NH2 bond of NH3 adds across Os=O, with NH2 going to Os.", "about": "One reaction of two uncharged molecules in the gas. The first is a precursor for atomic layer or chemical vapour deposition, a fragment of one or the product of its earlier exchanges, and the other a co-reactant, etchant, by-product or radical that it may meet. Such reactions run where doses overlap, and are only analogues of those on a surface. The reaction was listed by rule, so the same pair may react faster in another way, and its molecules may never have been made. Each is taken as a monomer, though some, such as BH3 and many of Al's, dimerise. Formulas show which atoms are joined, and no multiple bonds.", "method": {"program": "PySCF 2.15.1, in Gaussian basis sets with density fitting. Elements beyond Kr have scalar-relativistic core potentials, and lighter ones no relativity.", "search": "The learned potential OrbMol-v2 searched each molecule's shapes, conformers and spins. It sought the path from random guesses with the bonds half made, and by drawing the free molecules together, and followed each saddle down on both sides. Isomers of one complex are taken to interconvert freely.", "structures": "The lowest few forms of each molecule and the lowest path's saddles were relaxed in ωB97X-D3(BJ), in def2-TZVP with def2-SVP on C and H. So were that path's intermediates, and the reactants' complex and the deepest one where the potential binds them by over 34 kJ/mol, in one whole spin. That functional also gave the harmonic vibrations (by finite differences), the dipoles, the Mayer bond orders and the Hirshfeld charges, whose free atoms are spherical, spin-restricted Hartree–Fock ones.", "energies": "Single points on those structures in def2-TZVPD, with no counterpoise correction. ωB97M-V is the main method, and each molecule has the spin that is lowest in it. Open shells are unrestricted, and so is a singlet saddle, pair's complex or molecule with a partly filled d shell, where ωB97X-D3(BJ) finds that lower. Those states were tested for stability only in that functional, from which the others start. The d⁰ molecules of Cr, Ru and Os were tested too, unless a doubt says otherwise, but are taken as open shells only where all four functionals prefer that by 8 kJ/mol or more, since exact exchange favours it. Other singlet molecules are restricted and untested. r²SCAN has no exact exchange, and usually puts barriers too low. Spin–orbit coupling is left out, but for the levels of free O, OH and halogen atoms, which are from separate first-order PBE0 runs in our DFT code.", "CCSD(T)": "On restricted Hartree–Fock orbitals with a frozen core, in def2-TZVPP, plus MP2's change on going to def2-QZVPP. It isn't extrapolated to a complete basis. Transition metals' outer s and p shells, and the d shells of Ga to Br and In to I, are correlated in these valence bases with no counterpoise correction, which overbinds their saddles and complexes (by up to 26 kJ/mol, or 39%, in a few tests in MP2).", "thermal_terms": "Ideal gases at 1 bar, of rigid rotors with unscaled harmonic vibrations, each in one conformer. The entropy of modes under about 100 cm⁻¹ is damped by Grimme's formula. All the methods share these terms.", "rates": "Transition-state theory from the free reactants over each saddle, with Eckart's tunnelling. That is in series with their meeting, as hard spheres 5 Å across, and with the products' parting, by detailed balance with such a meeting (or for a single product, with its falling apart at kT/h). They're forward rates, in the limit of high pressure, with any complex in a steady state. An error of 10 kJ/mol changes one eightfold at 300 °C. The shared entropies' error can be tenfold too, and isn't in the spread."}, "known_errors": ["Against measurements on small molecules, ωB97M-V missed three of our five marks. Its reaction enthalpies are off by 7 kJ/mol on average (8%) in 27 cases with no transition metal, which passed, and by 20 (24%) in 14 with one, which missed. Its 16 rates of abstraction are off threefold on average, which passed. Its 12 other rates are off twentyfold, and their changes between like cases by 106%, which missed. The worst are its only two of transition metals: Ti(NMe2)4 with NH3 is ten million times too slow, for no known reason, and Fe(CO)4 with H2, which changes spin, 20,000 times too fast. Its 20 activation energies are off by 7 kJ/mol (42%), which missed. In that order CCSD(T), which lacks that Ti case, is off by 6%, 16%, elevenfold, eightfold and 21%. Four more cases have no calculated rate. Nearly all the rates are of silanes and germanes, and none is of Mo, W, Ru, Rh or Ir, nor of an exchange between centres, a silylation, an addition to an oxo or a transfer of O.", "In 47 random cases with a rate, most of them small, a separate search from other random starts gave one over ten times higher in 1 (2%), by 300,000 times, and over ten times lower in 2.", "DFT refines only the potential's lowest saddle for a stage, unless that fails. "], "molecules": {"OsO4": {"spin": "singlet", "charges_e": ["Os +0.97"], "dipole_D": 0.0, "symmetry_number": 12}, "NH3": {"spin": "singlet", "reacting_bonds": ["H–N 1.01 Å, order 1.00"], "dipole_D": 1.7, "symmetry_number": 3}, "OsO3(NH2)(OH)": {"spin": "singlet", "reacting_bonds": ["Os–N 1.92 Å, order 1.13", "H–O 0.97 Å, order 0.95"], "charges_e": ["Os +0.89"], "dipole_D": 2.16, "symmetry_number": 1}}, "the_parted_bond_in_the_product": "H–N 3.17 Å, order 0.00", "reaction_enthalpy_at_298_K_kJ_mol": {"ωB97M-V": 73.8, "PW6B95-D3(BJ)": 73.6, "PBE0-D3(BJ)": 70.2, "r²SCAN-D4": 68.9, "CCSD(T)": 74.0, "range": "5.1 kJ/mol, 7% of their mean size", "signs": "agree"}, "of_which_zero_point_kJ_mol": 8.3, "reaction_entropy_at_298_K_J_mol_K": -123.7, "ωB97M-V_reaction_free_energy_at_1_bar_kJ_mol": {"100 °C": 120.1, "200 °C": 132.4, "300 °C": 144.4, "400 °C": 156.2}, "paths": [{"whole_spin": "singlet", "tries": 192, "path": "The lowest found. A lower one may exist.", "stages": [{"saddle_between": "the reactants' complex and the product, by descents in DFT", "imaginary_mode_cm-1": "1056i", "enthalpy_over_the_free_reactants_at_298_K_kJ_mol": {"ωB97M-V": 124.8, "PW6B95-D3(BJ)": 123.2, "PBE0-D3(BJ)": 113.1, "r²SCAN-D4": 107.1, "CCSD(T)": 117.8, "range": "17.7 kJ/mol, 15% of their mean size", "signs": "agree"}, "of_which_zero_point_kJ_mol": 0.1, "entropy_at_298_K_J_mol_K": -140.7, "parting": ["H–N 1.40 Å, order 0.34"], "forming": ["Os–N 2.19 Å, order 0.66", "H–O 1.12 Å, order 0.62"], "charge_on_the_first_reactants_atoms_e": -0.06, "structure_Å": "Os 0.00 0.00 0.00; O 0.70 1.50 0.34; O 1.67 -0.76 -0.02; O -1.04 -0.31 1.29; O -0.83 0.21 -1.45; N -0.11 -2.15 -0.42; H -0.63 -2.66 0.28; H -0.51 -2.36 -1.33; H 1.23 -1.76 -0.24"}]}], "rates": {"°C": [100, 200, 300, 400], "log10_rate_constant_cm3_per_molecule_and_s": {"ωB97M-V": [-30.9, -27.1, -24.6, -22.8], "PW6B95-D3(BJ)": [-30.7, -27.0, -24.5, -22.7], "PBE0-D3(BJ)": [-29.3, -25.9, -23.6, -21.9], "r²SCAN-D4": [-28.4, -25.2, -23.0, -21.5], "CCSD(T)": [-29.9, -26.4, -24.0, -22.3], "range": [2.5, 1.9, 1.6, 1.3]}, "ωB97M-V_log10_chance_per_collision": [-21.6, -17.9, -15.5, -13.7], "ωB97M-V_limited_at_300_°C_by": "a saddle", "ωB97M-V_tunnelling_factor_at_the_highest_saddle": [2.2, 1.6, 1.4, 1.3]}, "doubts": ["A single product has to lose its energy in collisions, so at a reactor's low pressure the rate can be far lower, or the product may fall apart in another way."], "run_times": ["search over shapes, conformers and spins, with the learned potential OrbMol-v2, 3 runs (4 to 9 atoms): 12 to 57 s each on 4 vCPUs (AMD EPYC).", "ωB97X-D3(BJ) relaxations and vibrations, and single points in four functionals, in PySCF, 4 runs (5 to 9 atoms): 251 to 1,652 s each on 8 vCPUs (AMD EPYC, Intel Xeon).", "ωB97X-D3(BJ) relaxations and vibrations, and single points in four functionals, in PySCF (4 atoms): 16 s on 4 vCPUs (AMD EPYC).", "search for a reaction's path, with the learned potential OrbMol-v2, 2 runs (9 atoms): 93 to 242 s each on 16 vCPUs (AMD EPYC, Intel Xeon).", "ωB97X-D3(BJ) saddle search and vibrations, and single points in four functionals, in PySCF (9 atoms): 984 s on 8 vCPUs (AMD EPYC).", "CCSD(T) in a triple-zeta basis, and MP2 in that and a quadruple-zeta one, in PySCF, 2 runs (9 atoms): 423 to 671 s each on 16 vCPUs (AMD EPYC).", "CCSD(T) in a triple-zeta basis, and MP2 in that and a quadruple-zeta one, in PySCF (5 atoms): 226 s on 8 vCPUs (Intel Xeon).", "CCSD(T) in a triple-zeta basis, and MP2 in that and a quadruple-zeta one, in PySCF (4 atoms): 8 s on 4 vCPUs (AMD EPYC)."]}